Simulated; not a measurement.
{"series": "Wet etching by OH⁻ with N(CH₃)₄⁺, with 3 further water molecules: M(OH) with three M′H₃ groups, one of which leaves", "what_changes": "the elements M and M′", "about": "These values are gathered from the members' own records, and the series may have further members that aren't given here. A pair of members is compared in the methods that have both. The methods disagree on it if two put it in opposite orders, each by more than any stated margin, and it's otherwise too close to tell if one is within that margin. Signs are counted likewise. A percentage is null where the mean size is within the margin. Agreement between methods doesn't show that they're right.", "quantities": [{"quantity": "the free-energy barrier at 25 °C, in kJ/mol, as the largest rise from the separate reactants, their complex or an intermediate", "methods_and_checks": ["Each cluster is a free molecule, whose name gives the bond that breaks after a dash, or as atoms 1 and 2 of its SMILES, and one step's rate isn't a film's etch rate. The functionals' values are def2-TZVPD single points by PySCF 2.15.1, in SMD water unless another continuum is named, on B3LYP-D4's structures, which a learned potential proposed, and with B3LYP-D4's vibrations. Any CCSD(T) is Psi4 1.11's DLPNO, with MP2's correction to the basis limit and ωB97M-V's solvation. The separate reactants are the cluster alone, and the etchant with its waters, each at 1 mol/L but for water, which is pure. Every method's barrier is along the path whose top is the lowest found by ωB97M-V, though it may start from a minimum beside that path, and every method's highest free energy is on that same path, which needn't be the lowest by the other methods. These calculations missed their check against measurements. ωB97M-V's barriers are 13 kJ/mol (17%) off on average for molecules in water, and order 49 of 53 clearly different pairs rightly, but its differences are about as far off as the measured ones are large. Against films' etch rates it's 27 kJ/mol (30%) off for Si, Ge and their compounds, and 44 (54%) too low for metals' oxides. It orders only 24 of 35 clear pairs of films rightly, and wrongly makes nitride faster than silica in dilute HF, and Ge slower than Si in H₂O₂.", "Water's own path also runs in such a bath, so a barrier above water's doesn't mean that this etchant slows the step.", "The etchant's parts start together, and the cost of bringing them together from a dilute bath is left out."], "members": [{"member": "Si(SiH₃)₂(OH)–SiH₃", "note": "Associative. Its zero leaves out the coming together of C₄H₁₂N⁺ and OH⁻ from a dilute bath, whose free energy is +6 kJ/mol by ωB97M-V at 1 mol/L, from three waters round each.", "ωB97M-V": 50.5, "PBE0-D3(BJ)": 55.8, "r²SCAN-D4": 54.2, "LC-ωPBE-D3(BJ)": 53.3, "ωB97M-V in C-PCM": 48.0}, {"member": "Si(GeH₃)₂(OH)–GeH₃", "note": "Associative. Its zero leaves out the coming together of C₄H₁₂N⁺ and OH⁻ from a dilute bath, whose free energy is +6 kJ/mol by ωB97M-V at 1 mol/L, from three waters round each. Its record lists a doubt.", "ωB97M-V": 56.0, "PBE0-D3(BJ)": 61.9, "r²SCAN-D4": 56.5, "LC-ωPBE-D3(BJ)": 60.9, "ωB97M-V in C-PCM": 44.5}, {"member": "Ge(SiH₃)₂(OH)–SiH₃", "note": "Associative. Its zero leaves out the coming together of C₄H₁₂N⁺ and OH⁻ from a dilute bath, whose free energy is +6 kJ/mol by ωB97M-V at 1 mol/L, from three waters round each.", "ωB97M-V": 84.2, "PBE0-D3(BJ)": 85.5, "r²SCAN-D4": 87.7, "LC-ωPBE-D3(BJ)": 95.2, "ωB97M-V in C-PCM": 82.1}, {"member": "Ge(GeH₃)₂(OH)–GeH₃", "note": "Direct. Its zero leaves out the coming together of C₄H₁₂N⁺ and OH⁻ from a dilute bath, whose free energy is +6 kJ/mol by ωB97M-V at 1 mol/L, from three waters round each.", "ωB97M-V": 73.4, "PBE0-D3(BJ)": 76.3, "r²SCAN-D4": 77.2, "LC-ωPBE-D3(BJ)": 82.1, "ωB97M-V in C-PCM": 76.4}], "agreement": {"margin": 4.0, "all methods": {"on_each_member's_sign": {"agree": 4, "disagree": 0}, "on_each_pair's_order": {"agree": 5, "disagree": 0, "too_close_to_tell": 1}}, "PBE0-D3(BJ) against ωB97M-V": {"on_each_member's_sign": {"agree": 4, "disagree": 0}, "on_each_pair's_order": {"agree": 6, "disagree": 0}, "mean_difference": 3.85, "mean_absolute_difference_as_percent_of_the_mean_size": 5.8, "mean_absolute_difference_in_changes_between_members_as_percent_of_their_mean_size": 13.7}, "r²SCAN-D4 against ωB97M-V": {"on_each_member's_sign": {"agree": 4, "disagree": 0}, "on_each_pair's_order": {"agree": 5, "disagree": 0, "too_close_to_tell": 1}, "mean_difference": 2.88, "mean_absolute_difference_as_percent_of_the_mean_size": 4.4, "mean_absolute_difference_in_changes_between_members_as_percent_of_their_mean_size": 8.5}, "LC-ωPBE-D3(BJ) against ωB97M-V": {"on_each_member's_sign": {"agree": 4, "disagree": 0}, "on_each_pair's_order": {"agree": 6, "disagree": 0}, "mean_difference": 6.85, "mean_absolute_difference_as_percent_of_the_mean_size": 10.4, "mean_absolute_difference_in_changes_between_members_as_percent_of_their_mean_size": 24.0}, "ωB97M-V in C-PCM against ωB97M-V": {"on_each_member's_sign": {"agree": 4, "disagree": 0}, "on_each_pair's_order": {"agree": 5, "disagree": 0, "too_close_to_tell": 1}, "mean_difference": -3.28, "mean_absolute_difference_as_percent_of_the_mean_size": 7.2, "mean_absolute_difference_in_changes_between_members_as_percent_of_their_mean_size": 37.0}}}, {"quantity": "the path's highest free energy above the separate reactants at 25 °C, in kJ/mol", "methods_and_checks": ["Each cluster is a free molecule, whose name gives the bond that breaks after a dash, or as atoms 1 and 2 of its SMILES, and one step's rate isn't a film's etch rate. The functionals' values are def2-TZVPD single points by PySCF 2.15.1, in SMD water unless another continuum is named, on B3LYP-D4's structures, which a learned potential proposed, and with B3LYP-D4's vibrations. Any CCSD(T) is Psi4 1.11's DLPNO, with MP2's correction to the basis limit and ωB97M-V's solvation. The separate reactants are the cluster alone, and the etchant with its waters, each at 1 mol/L but for water, which is pure. Every method's barrier is along the path whose top is the lowest found by ωB97M-V, though it may start from a minimum beside that path, and every method's highest free energy is on that same path, which needn't be the lowest by the other methods. These calculations missed their check against measurements. ωB97M-V's barriers are 13 kJ/mol (17%) off on average for molecules in water, and order 49 of 53 clearly different pairs rightly, but its differences are about as far off as the measured ones are large. Against films' etch rates it's 27 kJ/mol (30%) off for Si, Ge and their compounds, and 44 (54%) too low for metals' oxides. It orders only 24 of 35 clear pairs of films rightly, and wrongly makes nitride faster than silica in dilute HF, and Ge slower than Si in H₂O₂.", "Water's own path also runs in such a bath, so a barrier above water's doesn't mean that this etchant slows the step.", "The etchant's parts start together, and the cost of bringing them together from a dilute bath is left out."], "members": [{"member": "Si(SiH₃)₂(OH)–SiH₃", "ωB97M-V": 28.7, "PBE0-D3(BJ)": 33.6, "r²SCAN-D4": 28.5, "LC-ωPBE-D3(BJ)": 36.2, "ωB97M-V in C-PCM": 20.4}, {"member": "Si(GeH₃)₂(OH)–GeH₃", "ωB97M-V": 33.9, "PBE0-D3(BJ)": 38.7, "r²SCAN-D4": 32.7, "LC-ωPBE-D3(BJ)": 41.3, "ωB97M-V in C-PCM": 20.0}, {"member": "Ge(SiH₃)₂(OH)–SiH₃", "ωB97M-V": 84.2, "PBE0-D3(BJ)": 85.5, "r²SCAN-D4": 87.7, "LC-ωPBE-D3(BJ)": 95.2, "ωB97M-V in C-PCM": 82.1}, {"member": "Ge(GeH₃)₂(OH)–GeH₃", "ωB97M-V": 73.4, "PBE0-D3(BJ)": 74.2, "r²SCAN-D4": 74.1, "LC-ωPBE-D3(BJ)": 82.1, "ωB97M-V in C-PCM": 76.4}], "agreement": {"margin": 4.0, "all methods": {"on_each_member's_sign": {"agree": 4, "disagree": 0}, "on_each_pair's_order": {"agree": 5, "disagree": 0, "too_close_to_tell": 1}}, "PBE0-D3(BJ) against ωB97M-V": {"on_each_member's_sign": {"agree": 4, "disagree": 0}, "on_each_pair's_order": {"agree": 6, "disagree": 0}, "mean_difference": 2.95, "mean_absolute_difference_as_percent_of_the_mean_size": 5.4, "mean_absolute_difference_in_changes_between_members_as_percent_of_their_mean_size": 7.7}, "r²SCAN-D4 against ωB97M-V": {"on_each_member's_sign": {"agree": 4, "disagree": 0}, "on_each_pair's_order": {"agree": 6, "disagree": 0}, "mean_difference": 0.7, "mean_absolute_difference_as_percent_of_the_mean_size": 2.5, "mean_absolute_difference_in_changes_between_members_as_percent_of_their_mean_size": 7.3}, "LC-ωPBE-D3(BJ) against ωB97M-V": {"on_each_member's_sign": {"agree": 4, "disagree": 0}, "on_each_pair's_order": {"agree": 6, "disagree": 0}, "mean_difference": 8.65, "mean_absolute_difference_as_percent_of_the_mean_size": 15.7, "mean_absolute_difference_in_changes_between_members_as_percent_of_their_mean_size": 5.8}, "ωB97M-V in C-PCM against ωB97M-V": {"on_each_member's_sign": {"agree": 4, "disagree": 0}, "on_each_pair's_order": {"agree": 5, "disagree": 0, "too_close_to_tell": 1}, "mean_difference": -5.33, "mean_absolute_difference_as_percent_of_the_mean_size": 12.4, "mean_absolute_difference_in_changes_between_members_as_percent_of_their_mean_size": 27.6}}}]}